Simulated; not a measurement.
{"material": "Fm-3m CaF₂(110) on Cmce BaB₂Se₆(001)", "family": "junctions of semiconductors and insulators", "design": {"substrate": "BaB2Se6", "film": "CaF2", "fit": 1}, "method": "One abrupt interface between two stoichiometric slabs in vacuum, at 0 K, with the film strained to the substrate. Indices are on the axes of each space group's standard setting. Each crystal was relaxed beforehand in r²SCAN+rVV10 in VASP. The learned potential PET-MAD ranked its faces and endings, and with D3 chose the arrangement, and but for magnetic metals and some other magnets set the film's thinning and inner displacements and each slab's far face, which DFT holds as they are. r²SCAN+rVV10 in our DFT code (PAW, 480 eV, dipole correction) relaxed up to 6 Å on each side of the interface, and the same atoms of each slab alone, for up to three pairs of endings. The values are those of the pair with the highest work of separation less the cost of its two cuts, which is the potential's less what the bare slabs gain in DFT. Band edges are those of the unstrained bulk crystals in HSE06, plus any spin–orbit shift from r²SCAN in VASP, lined up by the atoms' potentials in each slab's middle, and followed to the interface along any field there.", "check_against_measurements": {"summary": "The valence offsets were compared with published measurements on 103 pairs, whatever face was measured, and the conduction offsets on 40, many of them derived from measured gaps. They were 0.91 and 0.93 eV off (root mean square). Half of the valence offsets were within 0.38 eV, but 19 missed by over 1 eV, and the worst by 3.9 eV. Sorted afterwards, those with a face that is said to be made neutral by a partly filled plane, or with a warning of a field, did no better than predicting no change, and those with a gap of over 6 eV were about 1.2 eV off. The work and the dipole are unchecked. About a fifth of the library was added after this comparison: most of its magnets, ordered alloys and semimetals, every crystal of over 24 atoms, and those with Pr, Nd or a noble gas.", "properties": {"valence offset": {"bar": "missed, with a mean error in a change of 0.92 eV, against a bar of 0.35 and 1.76 for predicting no change", "least_change_taken_as_resolved": "0.95 eV"}, "conduction offset": {"bar": "missed, with a mean error in a change of 0.70 eV, against a bar of 0.35 and 1.42 for predicting no change", "least_change_taken_as_resolved": "0.95 eV"}}}, "known_limit": "Our DFT code often warns that a k-mesh, which is shifted off Γ, lacks the crystal's symmetry. For 107 bulk crystals with that warning, the HSE06 gaps were within 0.1 eV of VASP's. Its effect on the slabs is untested.", "warnings": ["Nothing tests how far the two crystals would react in time, or whether this interface could be grown. Other faces, endings or oxygen contents can give very different values."], "caution": "Some of these results are doubtful; see the notes after them.", "substrate": {"formula": "BaB2Se6", "space_group": "Cmce", "lattice_lengths_A": [11.283, 7.697, 10.299], "face": "(001)", "cells_in_the_ending": 1, "outer_planes_before_relaxing": "Se, Se₂ at 0.5 Å, BaB₂ at 1.4 Å, Se₂ at 2.4 Å", "on_the_relaxed_bare_face": "each element's outermost atom lies at a depth of 0.0 Å for Se, 1.4 Å for B and 1.7 Å for Ba", "hse06_gap_eV": 2.59, "r2scan_rvv10_gap_without_spin_orbit_coupling_eV": 1.95, "spin_orbit_coupling_included": true, "bare_ionisation_energy_eV": 6.03, "bare_electron_affinity_eV": 3.44}, "film": {"formula": "CaF2", "space_group": "Fm-3m", "lattice_lengths_A": [5.427, 5.427, 5.427], "face": "(110)", "cells_in_the_ending": 1, "outer_planes_before_relaxing": "CaF₂, CaF₂ at 1.9 Å", "on_the_relaxed_bare_face": "each element's outermost atom lies at a depth of 0.0 Å for F and 0.2 Å for Ca", "note": "The lattice lengths are the unstrained crystal's, and the bare levels the strained film's.", "hse06_gap_eV": 9.49, "r2scan_rvv10_gap_without_spin_orbit_coupling_eV": 7.94, "spin_orbit_coupling_included": false, "bare_ionisation_energy_eV": 8.88, "bare_electron_affinity_eV": -0.61}, "fit": "2 cells of CaF₂(110) on 1 of BaB₂Se₆(001), with [1-12] along [1-10], in 43.4 Å² and 96 atoms; the film is strained by +4.0% and +0.3% in the plane and −1.6% along its normal", "values": {"valence_offset_eV": -5.27, "conduction_offset_eV": 1.64, "work_of_separation_J_per_m2": 0.3, "shortest_distance_across_A": 2.77, "interface_dipole_eV": -2.41, "alignment": "straddling (type I), with the lower conduction edge in BaB₂Se₆ and the higher valence edge in BaB₂Se₆"}, "standard_errors": {}, "definitions": {"valence_offset_eV": "The film's valence edge less the substrate's.", "conduction_offset_eV": "The film's conduction edge less the substrate's.", "work_of_separation_J_per_m2": "The energy to part the interface into two relaxed slabs, with the film still strained.", "shortest_distance_across_A": "The shortest distance between an atom of the substrate and one of the film.", "interface_dipole_eV": "How far joining raises the film's levels against the substrate's, from where a common vacuum level puts them."}, "search": ["the learned potential PET-MAD, with D3's dispersion, relaxed 32 placings, and has a work of separation of 0.46 J/m² for this one", "BaB₂Se₆ ends, before relaxing and in one cell of its face, in Se, Se₂ at 0.5 Å, BaB₂ at 1.4 Å, Se₂ at 2.4 Å", "CaF₂ ends, before relaxing and in one cell of its face, in CaF₂, CaF₂ at 1.9 Å"], "other_endings": [], "bonding": "shortest distance across 2.77 Å (F–Ba, the film's atom first); contacts within 1.17 times their covalent radii and 0.7 Å of both atoms' shortest: F–Ba 4.6 per nm² at 2.77–2.78 Å, Ca–Se 4.6 per nm² at 3.05 Å", "structure": {"cell_A": [[6.829, 0.0, 0.0], [2.492, 6.359, 0.0], [0.0, 0.0, 51.2]], "symbols": "Se Se Se Ba B B Se Se Se Se Se Se Ba B B Se Se Se Se Se Se Ba B B Se Se Se Se Se Se Ba B B Se Se Se Ca F F Ca F F Ca F F Ca F F Ca F F Ca F F Ca F F Ca F F Ca F F Ca F F Ca F F Ca F F Ca F F Ca F F Ca F F Ca F F Ca F F Ca F F Ca F F Ca F F", "substrate_atoms": 36, "positions_from_the_learned_potential_A": [[4.14, 3.94, 6.67], [3.72, 0.76, 7.03], [7.25, 3.17, 7.03], [6.81, 0.02, 8.4], [5.67, 3.95, 8.03], [3.57, 2.52, 8.03], [5.94, 5.74, 8.96], [1.8, 2.91, 8.95], [4.98, 2.71, 9.56], [2.93, 5.71, 11.79], [1.15, 2.51, 12.26], [6.57, 6.2, 12.26], [4.66, 3.18, 13.23], [8.26, 5.64, 13.23], [1.06, 0.72, 13.23], [8.17, 3.85, 14.2], [2.75, 0.15, 14.2], [6.39, 0.64, 14.67], [4.22, 3.82, 16.94], [3.51, 0.67, 17.41], [7.41, 3.33, 17.41], [0.0, 0.0, 18.38], [5.72, 3.9, 18.38], [3.6, 2.46, 18.38], [5.81, 5.69, 19.35], [1.91, 3.02, 19.35], [5.1, 2.54, 19.82], [2.69, 5.98, 22.31], [7.23, 2.86, 22.67], [3.95, 0.64, 22.68], [4.16, 3.79, 24.95], [7.95, 6.07, 23.63], [0.69, 1.12, 23.64], [7.57, 4.28, 24.54], [2.49, 0.79, 24.55], [6.24, 0.78, 25.21], [4.1, 3.83, 44.33], [6.27, 2.98, 44.53], [4.11, 1.5, 44.53], [2.85, 0.65, 42.72], [2.92, 3.02, 42.6], [5.28, 4.63, 42.6], [4.1, 3.83, 40.71], [6.35, 3.03, 40.75], [4.03, 1.45, 40.75], [2.85, 0.65, 38.85], [2.93, 3.03, 38.85], [5.27, 4.63, 38.85], [4.1, 3.83, 36.96], [6.34, 3.03, 36.96], [4.03, 1.45, 36.96], [2.85, 0.65, 35.07], [2.93, 3.03, 35.07], [5.27, 4.63, 35.07], [4.1, 3.83, 33.19], [6.34, 3.03, 33.19], [4.03, 1.45, 33.19], [2.86, 0.65, 31.35], [2.93, 3.04, 31.28], [5.28, 4.64, 31.29], [4.1, 3.83, 29.37], [6.3, 3.11, 29.39], [4.0, 1.53, 29.39], [2.87, 0.65, 27.64], [2.98, 3.06, 27.22], [5.27, 4.62, 27.21], [6.27, 0.65, 44.33], [4.1, 6.16, 44.53], [1.94, 4.68, 44.53], [7.51, 3.83, 42.72], [7.58, 6.2, 42.6], [0.62, 1.45, 42.6], [6.27, 0.65, 40.71], [4.18, 6.21, 40.75], [1.86, 4.63, 40.75], [7.51, 3.83, 38.85], [7.59, 6.21, 38.85], [0.61, 1.45, 38.85], [6.27, 0.65, 36.96], [4.17, 6.21, 36.96], [1.86, 4.63, 36.96], [7.51, 3.83, 35.07], [7.59, 6.21, 35.07], [0.61, 1.45, 35.07], [6.27, 0.65, 33.19], [4.17, 6.21, 33.19], [1.86, 4.63, 33.19], [7.52, 3.83, 31.34], [7.6, 6.21, 31.24], [0.62, 1.45, 31.24], [6.28, 0.66, 29.36], [4.22, 6.14, 29.38], [1.92, 4.58, 29.39], [7.53, 3.85, 27.64], [7.45, 6.12, 27.67], [0.79, 1.58, 27.69]], "relaxed_positions_A": [[4.14, 3.94, 6.67], [3.72, 0.76, 7.03], [7.25, 3.17, 7.03], [6.81, 0.02, 8.4], [5.67, 3.95, 8.03], [3.57, 2.52, 8.03], [5.94, 5.74, 8.96], [1.8, 2.91, 8.95], [4.98, 2.71, 9.56], [2.93, 5.71, 11.79], [1.15, 2.51, 12.26], [6.57, 6.2, 12.26], [4.66, 3.18, 13.23], [8.26, 5.64, 13.23], [1.06, 0.72, 13.23], [8.17, 3.85, 14.2], [2.75, 0.15, 14.2], [6.39, 0.64, 14.67], [4.22, 3.82, 16.94], [3.51, 0.67, 17.41], [7.41, 3.33, 17.41], [0.0, 0.0, 18.38], [5.72, 3.9, 18.38], [3.6, 2.46, 18.38], [5.81, 5.69, 19.35], [1.91, 3.02, 19.35], [5.1, 2.54, 19.82], [2.68, 6.0, 22.34], [7.25, 2.9, 22.68], [3.9, 0.61, 22.68], [4.2, 3.76, 24.79], [7.93, 6.11, 23.65], [0.66, 1.15, 23.65], [7.59, 4.3, 24.56], [2.47, 0.81, 24.56], [6.18, 0.87, 25.23], [4.14, 3.81, 44.25], [6.3, 2.96, 44.44], [4.14, 1.49, 44.45], [2.89, 0.63, 42.63], [2.96, 3.01, 42.52], [5.32, 4.62, 42.51], [4.14, 3.82, 40.62], [6.38, 3.02, 40.66], [4.06, 1.44, 40.66], [2.89, 0.64, 38.76], [2.96, 3.02, 38.76], [5.31, 4.62, 38.76], [4.14, 3.82, 36.88], [6.38, 3.02, 36.88], [4.06, 1.44, 36.88], [2.89, 0.64, 34.99], [2.96, 3.02, 34.99], [5.31, 4.62, 34.99], [4.14, 3.82, 33.1], [6.38, 3.02, 33.1], [4.06, 1.44, 33.1], [2.89, 0.64, 31.23], [2.96, 3.02, 31.24], [5.31, 4.62, 31.24], [4.14, 3.82, 29.25], [6.33, 3.09, 29.34], [4.03, 1.51, 29.35], [2.9, 0.63, 27.57], [3.02, 3.05, 27.21], [5.27, 4.59, 27.2], [6.31, 0.63, 44.25], [4.13, 6.14, 44.44], [1.97, 4.67, 44.45], [7.55, 3.81, 42.63], [7.62, 6.19, 42.52], [0.66, 1.44, 42.51], [6.3, 0.64, 40.62], [4.22, 6.2, 40.66], [1.9, 4.62, 40.66], [7.55, 3.82, 38.76], [7.62, 6.2, 38.76], [0.65, 1.44, 38.76], [6.31, 0.64, 36.88], [4.21, 6.2, 36.88], [1.9, 4.62, 36.88], [7.55, 3.82, 34.99], [7.62, 6.2, 34.99], [0.65, 1.44, 34.99], [6.31, 0.64, 33.1], [4.21, 6.2, 33.1], [1.9, 4.62, 33.1], [7.55, 3.82, 31.23], [7.63, 6.2, 31.19], [0.64, 1.44, 31.19], [6.31, 0.64, 29.3], [4.26, 6.12, 29.34], [1.95, 4.55, 29.35], [7.56, 3.81, 27.57], [7.45, 6.07, 27.7], [0.85, 1.57, 27.72]], "largest_force_eV_per_A": 0.054}, "notes_on_the_results": {"warnings": ["The joined cell has rearranged, moving an atom of Ba in BaB₂Se₆ by 1.5 Å, and another search could end elsewhere."]}, "run_times": ["structure search with the learned potential PET-MAD and D3 (96 atoms): 264 s on 16 vCPUs (AMD EPYC).", "r²SCAN+rVV10 potentials and edges of a bulk crystal in our DFT code, 2 runs (3 to 18 atoms): 7 to 9 s each on 16 vCPUs (AMD EPYC, Intel Xeon).", "HSE06 band edges of a bulk crystal in our DFT code, 2 runs (3 to 18 atoms): 5 to 23 s each on 16 vCPUs (Intel Xeon).", "r²SCAN+rVV10 relaxation of a slab in our DFT code, 3 runs (36 to 96 atoms): 79 to 720 s each on 16 vCPUs (AMD EPYC, Intel Xeon).", "r²SCAN+rVV10 single point of a slab in our DFT code, 3 runs (36 to 96 atoms): 33 to 90 s each on 16 vCPUs (AMD EPYC)."]}